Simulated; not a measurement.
{"series": "Single impacts of Ar on α-quartz SiO₂(0001) with 9.7 geminal silanols per nm², after adding 2.8 HF per nm², along the normal, aimed at point 1 of an evenly scattered sequence", "what_changes": "the impact's energy", "about": "These values are gathered from the members' own records, and the series may have further members that aren't given here. A pair of members is compared in the methods that have both. The methods disagree on it if two put it in opposite orders, each by more than any stated margin, and it's otherwise too close to tell if one is within that margin. Signs are counted likewise. A percentage is null where the mean size is within the margin. Agreement between methods doesn't show that they're right.", "quantities": [{"quantity": "the projectile's greatest depth beneath the host's highest atom, in Å", "methods_and_checks": ["Each value is from one trajectory of a neutral atom into a slab at rest, by Born–Oppenheimer dynamics in VASP in the functional that is named. It hasn't been checked against measurements."], "members": [{"member": "25 eV", "note": "Its own record lists a doubt.", "r²SCAN": -0.36}, {"member": "50 eV", "note": "Its own record lists a doubt.", "r²SCAN": 1.6}]}, {"quantity": "the greatest kinetic energy of any of the slab's atoms, in eV", "methods_and_checks": ["Each value is from one trajectory of a neutral atom into a slab at rest, by Born–Oppenheimer dynamics in VASP in the functional that is named. It hasn't been checked against measurements."], "members": [{"member": "25 eV", "note": "Its own record lists a doubt.", "r²SCAN": 8.41}, {"member": "50 eV", "note": "Its own record lists a doubt.", "r²SCAN": 21.16}]}, {"quantity": "the potential energy at the step with the greatest force on the projectile, in eV", "methods_and_checks": ["Single points in VASP on structures from one r²SCAN trajectory for each member, counted from the slab at rest and the projectile far away. All the methods share those structures, and what an impact leaves is partly chance, so their agreement doesn't make a jump between members a trend. No such energy has been checked against a measurement."], "members": [{"member": "25 eV", "note": "Its own record lists a doubt.", "r²SCAN": 9.17, "r²SCAN+rVV10": 9.01, "PBEsol": 8.76, "RPBE": 9.87}, {"member": "50 eV", "note": "Its own record lists a doubt.", "r²SCAN": 17.77, "r²SCAN+rVV10": 17.6, "PBEsol": 16.99, "RPBE": 18.41}], "agreement": {"margin": 0.2, "all methods": {"on_each_member's_sign": {"agree": 2, "disagree": 0}, "on_each_pair's_order": {"agree": 1, "disagree": 0}}, "r²SCAN+rVV10 against r²SCAN": {"on_each_member's_sign": {"agree": 2, "disagree": 0}, "on_each_pair's_order": {"agree": 1, "disagree": 0}, "mean_difference": -0.165, "mean_absolute_difference_as_percent_of_the_mean_size": 1.2, "mean_absolute_difference_in_changes_between_members_as_percent_of_their_mean_size": 0.1}, "PBEsol against r²SCAN": {"on_each_member's_sign": {"agree": 2, "disagree": 0}, "on_each_pair's_order": {"agree": 1, "disagree": 0}, "mean_difference": -0.595, "mean_absolute_difference_as_percent_of_the_mean_size": 4.4, "mean_absolute_difference_in_changes_between_members_as_percent_of_their_mean_size": 4.3}, "RPBE against r²SCAN": {"on_each_member's_sign": {"agree": 2, "disagree": 0}, "on_each_pair's_order": {"agree": 1, "disagree": 0}, "mean_difference": 0.67, "mean_absolute_difference_as_percent_of_the_mean_size": 5.0, "mean_absolute_difference_in_changes_between_members_as_percent_of_their_mean_size": 0.7}}}, {"quantity": "the lasting energy of the relaxed slab and of all that left it, in eV", "methods_and_checks": ["Single points in VASP on structures from one r²SCAN trajectory for each member, counted from the slab at rest and the projectile far away. All the methods share those structures, and what an impact leaves is partly chance, so their agreement doesn't make a jump between members a trend. No such energy has been checked against a measurement. The periodic cells are small, which can change what leaves and the damage. Such cells were tested against much larger ones with Ar, on a learned potential. Where either cell lost an atom off its top, both lost as many in about 70%. The counts of broken bonds differed by 28% of their mean. Bonds are judged by distance."], "members": [{"member": "25 eV", "note": "Its own record lists a doubt.", "r²SCAN": 1.29, "r²SCAN+rVV10": 1.46, "PBEsol": 1.54, "RPBE": 0.8}, {"member": "50 eV", "note": "Its own record lists a doubt.", "r²SCAN": 2.34, "r²SCAN+rVV10": 2.35, "PBEsol": 2.71, "RPBE": 2.31}], "agreement": {"margin": 0.3, "all methods": {"on_each_member's_sign": {"agree": 2, "disagree": 0}, "on_each_pair's_order": {"agree": 1, "disagree": 0}}, "r²SCAN+rVV10 against r²SCAN": {"on_each_member's_sign": {"agree": 2, "disagree": 0}, "on_each_pair's_order": {"agree": 1, "disagree": 0}, "mean_difference": 0.09, "mean_absolute_difference_as_percent_of_the_mean_size": 5.0, "mean_absolute_difference_in_changes_between_members_as_percent_of_their_mean_size": 15.2}, "PBEsol against r²SCAN": {"on_each_member's_sign": {"agree": 2, "disagree": 0}, "on_each_pair's_order": {"agree": 1, "disagree": 0}, "mean_difference": 0.31, "mean_absolute_difference_as_percent_of_the_mean_size": 17.1, "mean_absolute_difference_in_changes_between_members_as_percent_of_their_mean_size": 11.4}, "RPBE against r²SCAN": {"on_each_member's_sign": {"agree": 2, "disagree": 0}, "on_each_pair's_order": {"agree": 1, "disagree": 0}, "mean_difference": -0.26, "mean_absolute_difference_as_percent_of_the_mean_size": 14.3, "mean_absolute_difference_in_changes_between_members_as_percent_of_their_mean_size": 43.8}}}]}